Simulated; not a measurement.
{"formula": "Tl3CmCl6", "space_group": "P2_1/c", "property": "magnetic ordering temperature, exchange couplings and magnons", "method": {"name": "r²SCAN+rVV10 fit to collinear orders' energies, with a classical Monte Carlo", "program": "The DFT code and UppASD 6.0.2", "known_error": "Our tests had too few crystals with such spins to give its error."}, "notes": ["These values belong to the calculated collinear order, which may well not be the real one, and another order would have others.", "The couplings are from the energies of collinear orders, with the relaxed crystal held. 13 runs were made, in cells of up to 40 atoms. The k-meshes have 12 to 24 points.", "The remaining notes are on the crystal's structure and ground state.", "Nearly all the compounds of Cm from which the hull is built are copies of like elements' compounds, so a missing competing phase is likelier than usual.", "Without spin–orbit coupling, the gap in r²SCAN+rVV10 of a halide of Tl or Pb is typically about 10% too narrow.", "With spin–orbit coupling a gap in r²SCAN+rVV10 is usually too narrow, so it needn't be nearer the real one than the gap without.", "r²SCAN+rVV10 can choose the wrong magnetic order, or give one to a crystal that really has none."], "caution": "Some of these results are doubtful; see the notes after them.", "structure": {"cell": {"a": 7.169, "b": 8.299, "c": 12.126, "beta": 120.24}, "sites": [["Tl", "2a", 0, 0, 0], ["Tl", "4e", 0.1983, 0.0904, 0.7436], ["Cm", "2d", 0.5, 0, 0.5], ["Cl", "4e", 0.137, 0.1578, 0.4541], ["Cl", "4e", 0.2757, 0.721, 0.4215], ["Cl", "4e", 0.4164, 0.067, 0.2612]], "relaxed_in": "r²SCAN+rVV10", "starting_structure": "a guess, made by putting other elements into another crystal's structure, with its cell estimated from like compounds, by learned potentials and a fit to DFT's volumes"}, "values": {"curie_temperature_K": null}, "ground_state": {"method": "r²SCAN+rVV10", "program": "dft", "energy_above_hull_meV_per_atom": 49, "magnetic_order": "ferromagnetic", "kind_of_order_is_decided_in_this_method": false}, "notes_on_the_results": {"notes": ["The fit is too poor for any of the figures below to be given as a value. Such a misfit comes from couplings of more than two spins, from orbitals that are filled differently in different orders, or from longer couplings than could be fitted.", "They are fitted to E = −Σ J e·e over pairs of unit vectors, so a positive J favours parallel spins. There are 4 couplings, out to 8.3 Å, which take in those of longer bonds. Of the couplings, 1 is too small to tell from none, and taken as none. The fit misses the energies by 0.00 meV per spin, where those energies span 0.03 meV per spin. The spins are Cm 7.0 μB, by the orders' net moments. Spin–orbit coupling is left out, and the functional describes the f moments of Cm badly, so what follows may be far from the truth.", "No coupling reaches 0.01 meV, so its spins are as good as free, and there are no values.", "The remaining notes are on the crystal's structure and ground state.", "The magnetic order is undecided, since the lowest states are too close to rank with confidence. The spins lie 7.2 Å or more apart and hardly couple, so they would be paramagnetic at all but the lowest temperatures.", "The gap depends on the order: in r²SCAN+rVV10 and on the same k-points, another state, with opposed spins and no net moment, has a gap that is 0.05 eV wider."]}, "run_times": {"this_property": ["r²SCAN+rVV10 single point, 13 runs (spin-polarised): from 59 s (20 atoms, 24 k-points) to 2.6 min (40 atoms, 12 k-points) on 16 vCPUs (Intel Xeon), summing to 23 min."]}}